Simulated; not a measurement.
{"material": "Cm AlGa₃N₄(010) [wurtzite (11-20)] on Cm InGa₃N₄(010) [wurtzite (11-20)]", "family": "junctions of semiconductors and insulators", "design": {"substrate": "InGa3N4", "film": "AlGa3N4", "fit": 1}, "method": "One abrupt interface between two stoichiometric slabs in vacuum, at 0 K, with the film strained to the substrate. Indices are on the axes of each space group's standard setting. Each crystal was relaxed beforehand in r²SCAN+rVV10 in VASP. The learned potential PET-MAD ranked its faces and endings, and with D3 chose the arrangement, and but for magnetic metals and some other magnets set the film's thinning and inner displacements and each slab's far face, which DFT holds as they are. r²SCAN+rVV10 in our DFT code (PAW, 480 eV, dipole correction) relaxed up to 6 Å on each side of the interface, and the same atoms of each slab alone, for up to three pairs of endings. The values are those of the pair with the highest work of separation less the cost of its two cuts, which is the potential's less what the bare slabs gain in DFT. Band edges are those of the unstrained bulk crystals in HSE06, plus any spin–orbit shift from r²SCAN in VASP, lined up by the atoms' potentials in each slab's middle, and followed to the interface along any field there.", "check_against_measurements": {"summary": "The valence offsets were compared with published measurements on 103 pairs, whatever face was measured, and the conduction offsets on 40, many of them derived from measured gaps. They were 0.91 and 0.93 eV off (root mean square). Half of the valence offsets were within 0.38 eV, but 19 missed by over 1 eV, and the worst by 3.9 eV. Sorted afterwards, those with a face that is said to be made neutral by a partly filled plane, or with a warning of a field, did no better than predicting no change, and those with a gap of over 6 eV were about 1.2 eV off. The work and the dipole are unchecked. About a fifth of the library was added after this comparison: most of its magnets, ordered alloys and semimetals, every crystal of over 24 atoms, and those with Pr, Nd or a noble gas.", "properties": {"valence offset": {"bar": "missed, with a mean error in a change of 0.92 eV, against a bar of 0.35 and 1.76 for predicting no change", "least_change_taken_as_resolved": "0.95 eV"}, "conduction offset": {"bar": "missed, with a mean error in a change of 0.70 eV, against a bar of 0.35 and 1.42 for predicting no change", "least_change_taken_as_resolved": "0.95 eV"}}}, "known_limit": "Our DFT code often warns that a k-mesh, which is shifted off Γ, lacks the crystal's symmetry. For 107 bulk crystals with that warning, the HSE06 gaps were within 0.1 eV of VASP's. Its effect on the slabs is untested.", "warnings": ["InGa₃N₄ is a small ordered cell, which stands for a crystal whose mixed atoms are usually disordered. Its gap and band edges may differ from a random one's by a few tenths of an eV.", "AlGa₃N₄ is a small ordered cell, which stands for a crystal whose mixed atoms are usually disordered. Its gap and band edges may differ from a random one's by a few tenths of an eV.", "Nothing tests how far the two crystals would react in time, or whether this interface could be grown. Other faces, endings or oxygen contents can give very different values."], "substrate": {"formula": "InGa3N4", "space_group": "Cm", "lattice_lengths_A": [12.058, 3.263, 5.677], "face": "(010)", "cells_in_the_ending": 1, "outer_planes_before_relaxing": "InGa₃N₄, InGa₃N₄ at 1.6 Å", "on_the_relaxed_bare_face": "each element's outermost atom lies at a depth of 0.0 Å for N, 0.1 Å for In and 0.4 Å for Ga", "hse06_gap_eV": 2.19, "r2scan_rvv10_gap_without_spin_orbit_coupling_eV": 1.36, "spin_orbit_coupling_included": true, "bare_ionisation_energy_eV": 6.17, "bare_electron_affinity_eV": 3.99}, "film": {"formula": "AlGa3N4", "space_group": "Cm", "lattice_lengths_A": [11.642, 3.161, 5.475], "face": "(010)", "cells_in_the_ending": 1, "outer_planes_before_relaxing": "AlGa₃N₄, AlGa₃N₄ at 1.6 Å", "on_the_relaxed_bare_face": "each element's outermost atom lies at a depth of 0.0 Å for N, 0.2 Å for Ga and 0.3 Å for Al", "note": "The lattice lengths are the unstrained crystal's, and the bare levels the strained film's.", "hse06_gap_eV": 3.73, "r2scan_rvv10_gap_without_spin_orbit_coupling_eV": 2.87, "spin_orbit_coupling_included": true, "bare_ionisation_energy_eV": 6.8, "bare_electron_affinity_eV": 3.07}, "fit": "1 cell of AlGa₃N₄(010) on 1 of InGa₃N₄(010), with [001] along [001], in 60.5 Å² and 208 atoms; the film is strained by +4.0% and +3.5% in the plane and −1.8% along its normal", "values": {"valence_offset_eV": -0.49, "conduction_offset_eV": 1.06, "work_of_separation_J_per_m2": 3.97, "shortest_distance_across_A": 1.93, "interface_dipole_eV": 0.14, "alignment": "straddling (type I), with the lower conduction edge in InGa₃N₄ and the higher valence edge in InGa₃N₄"}, "standard_errors": {}, "definitions": {"valence_offset_eV": "The film's valence edge less the substrate's.", "conduction_offset_eV": "The film's conduction edge less the substrate's.", "work_of_separation_J_per_m2": "The energy to part the interface into two relaxed slabs, with the film still strained.", "shortest_distance_across_A": "The shortest distance between an atom of the substrate and one of the film.", "interface_dipole_eV": "How far joining raises the film's levels against the substrate's, from where a common vacuum level puts them."}, "search": ["the learned potential PET-MAD, with D3's dispersion, relaxed 32 placings, and has a work of separation of 3.90 J/m² for this one", "InGa₃N₄ ends, before relaxing and in one cell of its face, in InGa₃N₄, InGa₃N₄ at 1.6 Å", "AlGa₃N₄ ends, before relaxing and in one cell of its face, in AlGa₃N₄, AlGa₃N₄ at 1.6 Å", "InGa₃N₄'s indices are on its ordered cell's axes, and its (010) is the (11-20) face of its parent wurtzite", "AlGa₃N₄'s indices are on its ordered cell's axes, and its (010) is the (11-20) face of its parent wurtzite"], "other_endings": [], "bonding": "shortest distance across 1.93 Å (Ga–N, the film's atom first); contacts within 1.17 times their covalent radii and 0.7 Å of both atoms' shortest: Ga–N 5.0 per nm² at 1.93–1.95 Å, Al–N 1.7 per nm² at 1.93 Å, N–Ga 5.0 per nm² at 1.97–1.98 Å, N–In 1.7 per nm² at 2.12 Å", "structure": {"cell_A": [[5.677, 0.0, 0.0], [0.051, 10.665, 0.0], [0.0, 0.0, 53.76]], "symbols": "In Ga Ga Ga N N N N In Ga Ga Ga N N N N In Ga Ga Ga N N N N In Ga Ga Ga N N N N In Ga Ga Ga N N N N In Ga Ga Ga N N N N In Ga Ga Ga N N N N In Ga Ga Ga N N N N In Ga Ga Ga N N N N In Ga Ga Ga N N N N In Ga Ga Ga N N N N In Ga Ga Ga N N N N In Ga Ga Ga N N N N In Ga Ga Ga N N N N Ga Ga Ga Al N N N N Ga Ga Ga Al N N N N Ga Ga Ga Al N N N N Ga Ga Ga Al N N N N Ga Ga Ga Al N N N N Ga Ga Ga Al N N N N Ga Ga Ga Al N N N N Ga Ga Ga Al N N N N Ga Ga Ga Al N N N N Ga Ga Ga Al N N N N Ga Ga Ga Al N N N N Ga Ga Ga Al N N N N", "substrate_atoms": 112, "positions_from_the_learned_potential_A": [[2.76, 5.26, 7.05], [1.18, 2.55, 7.35], [2.64, 10.59, 7.32], [1.16, 7.87, 7.4], [2.9, 3.23, 7.11], [0.99, 0.77, 6.9], [2.8, 8.75, 7.24], [0.87, 6.09, 7.05], [5.63, 0.02, 8.57], [3.83, 8.04, 8.71], [5.7, 5.36, 8.64], [3.82, 2.66, 8.69], [5.69, 8.57, 8.76], [3.92, 6.1, 8.6], [0.02, 3.35, 8.7], [3.65, 0.7, 8.71], [2.88, 5.35, 10.3], [0.97, 2.7, 10.37], [2.79, 0.01, 10.35], [0.98, 7.96, 10.38], [2.87, 3.22, 10.34], [1.02, 0.77, 10.28], [2.85, 8.67, 10.36], [0.86, 6.0, 10.32], [0.0, 0.0, 11.96], [3.82, 8.04, 11.96], [5.67, 5.35, 11.96], [3.78, 2.62, 11.96], [0.04, 8.54, 11.96], [3.91, 6.12, 11.96], [5.66, 3.35, 11.96], [3.67, 0.67, 11.96], [2.87, 5.33, 13.59], [0.95, 2.71, 13.59], [2.81, 0.02, 13.59], [0.97, 7.96, 13.59], [2.86, 3.21, 13.59], [1.05, 0.78, 13.59], [2.85, 8.68, 13.59], [0.86, 6.0, 13.59], [0.0, 0.0, 15.22], [3.82, 8.04, 15.22], [5.67, 5.35, 15.22], [3.78, 2.62, 15.22], [0.04, 8.54, 15.22], [3.91, 6.12, 15.22], [5.66, 3.35, 15.22], [3.67, 0.67, 15.22], [2.87, 5.33, 16.85], [0.95, 2.71, 16.85], [2.81, 0.02, 16.85], [0.97, 7.96, 16.85], [2.86, 3.21, 16.85], [1.05, 0.78, 16.85], [2.85, 8.68, 16.85], [0.86, 6.0, 16.85], [0.0, 0.0, 18.49], [3.82, 8.04, 18.49], [5.67, 5.35, 18.49], [3.78, 2.62, 18.49], [0.04, 8.54, 18.49], [3.91, 6.12, 18.49], [5.66, 3.35, 18.49], [3.67, 0.67, 18.49], [2.87, 5.33, 20.12], [0.95, 2.71, 20.12], [2.81, 0.02, 20.12], [0.97, 7.96, 20.12], [2.86, 3.21, 20.12], [1.05, 0.78, 20.12], [2.85, 8.68, 20.12], [0.86, 6.0, 20.12], [0.0, 0.0, 21.75], [3.82, 8.04, 21.75], [5.67, 5.35, 21.75], [3.78, 2.62, 21.75], [0.04, 8.54, 21.75], [3.91, 6.12, 21.75], [5.66, 3.35, 21.75], [3.67, 0.67, 21.75], [2.87, 5.33, 23.38], [0.95, 2.71, 23.38], [2.81, 0.02, 23.38], [0.97, 7.96, 23.38], [2.86, 3.21, 23.38], [1.05, 0.78, 23.38], [2.85, 8.68, 23.38], [0.86, 6.0, 23.38], [0.0, 0.01, 25.02], [3.82, 8.04, 25.0], [5.67, 5.35, 25.01], [3.79, 2.63, 25.0], [5.72, 8.55, 24.99], [3.91, 6.12, 25.03], [5.66, 3.35, 25.0], [3.67, 0.67, 25.0], [2.86, 5.35, 26.68], [0.96, 2.72, 26.63], [2.81, 0.03, 26.63], [0.97, 7.97, 26.61], [2.86, 3.23, 26.61], [1.05, 0.79, 26.65], [2.85, 8.68, 26.62], [0.85, 6.01, 26.63], [5.68, 0.03, 28.3], [3.82, 8.03, 28.25], [5.69, 5.35, 28.27], [3.79, 2.69, 28.24], [5.71, 8.56, 28.21], [3.88, 6.07, 28.38], [0.02, 3.34, 28.27], [3.67, 0.72, 28.24], [5.49, 5.27, 46.64], [4.02, 2.61, 46.63], [5.53, 10.61, 46.64], [4.05, 7.96, 46.61], [5.67, 3.44, 46.78], [3.83, 0.78, 46.86], [5.64, 8.79, 46.82], [3.89, 6.18, 46.82], [2.82, 0.07, 45.39], [1.03, 8.07, 45.39], [2.85, 5.41, 45.4], [0.99, 2.75, 45.36], [2.9, 8.72, 45.34], [1.01, 6.08, 45.36], [2.8, 3.4, 45.35], [0.99, 0.79, 45.36], [5.7, 5.39, 43.76], [3.82, 2.74, 43.75], [0.0, 0.07, 43.75], [3.85, 8.07, 43.75], [0.05, 3.37, 43.77], [3.81, 0.73, 43.79], [5.68, 8.73, 43.78], [3.84, 6.11, 43.78], [2.84, 0.06, 42.23], [1.01, 8.07, 42.23], [2.88, 5.41, 42.23], [0.98, 2.74, 42.23], [2.91, 8.7, 42.23], [1.01, 6.07, 42.23], [2.8, 3.4, 42.23], [0.99, 0.79, 42.23], [0.03, 5.39, 40.68], [3.82, 2.73, 40.68], [0.01, 0.08, 40.68], [3.84, 8.07, 40.68], [0.05, 3.37, 40.68], [3.82, 0.74, 40.68], [5.67, 8.73, 40.68], [3.86, 6.12, 40.68], [2.84, 0.06, 39.12], [1.01, 8.07, 39.12], [2.88, 5.41, 39.13], [0.98, 2.74, 39.12], [2.91, 8.7, 39.12], [1.01, 6.07, 39.12], [2.8, 3.4, 39.13], [0.99, 0.79, 39.13], [0.03, 5.39, 37.57], [3.82, 2.73, 37.57], [0.01, 0.08, 37.57], [3.84, 8.07, 37.57], [0.05, 3.37, 37.57], [3.82, 0.74, 37.57], [5.67, 8.73, 37.57], [3.86, 6.12, 37.57], [2.84, 0.06, 36.02], [1.01, 8.07, 36.02], [2.88, 5.41, 36.02], [0.98, 2.74, 36.02], [2.91, 8.7, 36.02], [1.01, 6.07, 36.02], [2.8, 3.4, 36.02], [0.99, 0.79, 36.02], [0.03, 5.39, 34.47], [3.82, 2.74, 34.47], [0.01, 0.07, 34.49], [3.84, 8.07, 34.47], [0.04, 3.37, 34.47], [3.83, 0.74, 34.48], [5.67, 8.73, 34.47], [3.86, 6.12, 34.48], [2.84, 0.05, 32.93], [1.01, 8.06, 32.92], [2.87, 5.4, 32.94], [0.98, 2.74, 32.93], [2.91, 8.7, 32.92], [1.01, 6.07, 32.92], [2.8, 3.39, 32.92], [1.0, 0.78, 32.96], [5.7, 5.38, 31.38], [3.82, 2.72, 31.37], [0.02, 0.07, 31.43], [3.84, 8.06, 31.38], [0.04, 3.38, 31.38], [3.84, 0.73, 31.38], [5.67, 8.72, 31.35], [3.86, 6.11, 31.4], [2.82, 0.05, 29.85], [1.01, 8.0, 29.82], [2.88, 5.37, 29.87], [0.98, 2.75, 29.84], [2.88, 8.71, 29.85], [1.02, 6.02, 29.82], [2.81, 3.38, 29.8], [1.04, 0.83, 29.96]], "relaxed_positions_A": [[2.76, 5.26, 7.05], [1.18, 2.55, 7.35], [2.64, 10.59, 7.32], [1.16, 7.87, 7.4], [2.9, 3.23, 7.11], [0.99, 0.77, 6.9], [2.8, 8.75, 7.24], [0.87, 6.09, 7.05], [5.63, 0.02, 8.57], [3.83, 8.04, 8.71], [5.7, 5.36, 8.64], [3.82, 2.66, 8.69], [5.69, 8.57, 8.76], [3.92, 6.1, 8.6], [0.02, 3.35, 8.7], [3.65, 0.7, 8.71], [2.88, 5.35, 10.3], [0.97, 2.7, 10.37], [2.79, 0.01, 10.35], [0.98, 7.96, 10.38], [2.87, 3.22, 10.34], [1.02, 0.77, 10.28], [2.85, 8.67, 10.36], [0.86, 6.0, 10.32], [0.0, 0.0, 11.96], [3.82, 8.04, 11.96], [5.67, 5.35, 11.96], [3.78, 2.62, 11.96], [0.04, 8.54, 11.96], [3.91, 6.12, 11.96], [5.66, 3.35, 11.96], [3.67, 0.67, 11.96], [2.87, 5.33, 13.59], [0.95, 2.71, 13.59], [2.81, 0.02, 13.59], [0.97, 7.96, 13.59], [2.86, 3.21, 13.59], [1.05, 0.78, 13.59], [2.85, 8.68, 13.59], [0.86, 6.0, 13.59], [0.0, 0.0, 15.22], [3.82, 8.04, 15.22], [5.67, 5.35, 15.22], [3.78, 2.62, 15.22], [0.04, 8.54, 15.22], [3.91, 6.12, 15.22], [5.66, 3.35, 15.22], [3.67, 0.67, 15.22], [2.87, 5.33, 16.85], [0.95, 2.71, 16.85], [2.81, 0.02, 16.85], [0.97, 7.96, 16.85], [2.86, 3.21, 16.85], [1.05, 0.78, 16.85], [2.85, 8.68, 16.85], [0.86, 6.0, 16.85], [0.0, 0.0, 18.49], [3.82, 8.04, 18.49], [5.67, 5.35, 18.49], [3.78, 2.62, 18.49], [0.04, 8.54, 18.49], [3.91, 6.12, 18.49], [5.66, 3.35, 18.49], [3.67, 0.67, 18.49], [2.87, 5.33, 20.12], [0.95, 2.71, 20.12], [2.81, 0.02, 20.12], [0.97, 7.96, 20.12], [2.86, 3.21, 20.12], [1.05, 0.78, 20.12], [2.85, 8.68, 20.12], [0.86, 6.0, 20.12], [0.0, 0.0, 21.75], [3.82, 8.04, 21.75], [5.67, 5.35, 21.75], [3.78, 2.62, 21.75], [0.04, 8.54, 21.75], [3.91, 6.12, 21.75], [5.66, 3.35, 21.75], [3.67, 0.67, 21.75], [2.87, 5.33, 23.38], [0.95, 2.71, 23.38], [2.81, 0.02, 23.38], [0.97, 7.96, 23.38], [2.86, 3.21, 23.38], [1.05, 0.78, 23.38], [2.85, 8.68, 23.38], [0.86, 6.0, 23.38], [0.0, 0.01, 25.02], [3.82, 8.04, 25.0], [5.67, 5.35, 25.01], [3.78, 2.63, 25.0], [5.72, 8.55, 24.99], [3.91, 6.12, 25.03], [5.66, 3.35, 25.0], [3.67, 0.67, 25.0], [2.86, 5.35, 26.68], [0.96, 2.72, 26.62], [2.81, 0.03, 26.63], [0.97, 7.97, 26.61], [2.86, 3.23, 26.61], [1.05, 0.79, 26.65], [2.86, 8.67, 26.63], [0.85, 6.01, 26.63], [5.68, 0.03, 28.3], [3.82, 8.03, 28.25], [5.69, 5.35, 28.27], [3.78, 2.69, 28.23], [5.71, 8.56, 28.22], [3.89, 6.07, 28.39], [0.01, 3.34, 28.27], [3.67, 0.72, 28.24], [5.49, 5.27, 46.65], [4.01, 2.6, 46.64], [5.53, 10.61, 46.65], [4.05, 7.95, 46.62], [5.67, 3.44, 46.79], [3.83, 0.78, 46.87], [5.64, 8.78, 46.83], [3.89, 6.18, 46.83], [2.81, 0.06, 45.4], [1.03, 8.07, 45.4], [2.85, 5.4, 45.4], [0.99, 2.74, 45.37], [2.9, 8.71, 45.35], [1.01, 6.07, 45.37], [2.8, 3.4, 45.36], [0.98, 0.79, 45.37], [5.7, 5.38, 43.77], [3.82, 2.73, 43.76], [0.0, 0.06, 43.76], [3.84, 8.06, 43.76], [0.05, 3.36, 43.78], [3.81, 0.73, 43.8], [5.68, 8.72, 43.79], [3.84, 6.1, 43.79], [2.84, 0.05, 42.24], [1.0, 8.06, 42.24], [2.87, 5.4, 42.24], [0.98, 2.73, 42.24], [2.91, 8.7, 42.24], [1.01, 6.07, 42.24], [2.8, 3.4, 42.24], [0.99, 0.78, 42.24], [0.03, 5.38, 40.69], [3.82, 2.73, 40.69], [0.01, 0.07, 40.69], [3.84, 8.07, 40.69], [0.04, 3.36, 40.69], [3.82, 0.73, 40.69], [5.67, 8.73, 40.69], [3.85, 6.12, 40.69], [2.84, 0.05, 39.13], [1.0, 8.06, 39.13], [2.87, 5.4, 39.13], [0.98, 2.73, 39.13], [2.91, 8.7, 39.13], [1.01, 6.07, 39.13], [2.8, 3.4, 39.13], [0.99, 0.78, 39.13], [0.03, 5.38, 37.58], [3.82, 2.73, 37.58], [0.01, 0.07, 37.58], [3.84, 8.07, 37.58], [0.04, 3.36, 37.58], [3.82, 0.73, 37.58], [5.67, 8.73, 37.58], [3.85, 6.12, 37.58], [2.84, 0.05, 36.03], [1.0, 8.06, 36.03], [2.87, 5.4, 36.03], [0.98, 2.73, 36.03], [2.91, 8.7, 36.03], [1.01, 6.07, 36.03], [2.8, 3.4, 36.03], [0.99, 0.78, 36.03], [0.03, 5.38, 34.48], [3.82, 2.73, 34.48], [0.01, 0.07, 34.5], [3.84, 8.07, 34.48], [0.04, 3.37, 34.48], [3.83, 0.73, 34.48], [5.67, 8.72, 34.48], [3.85, 6.11, 34.49], [2.84, 0.05, 32.94], [1.01, 8.06, 32.92], [2.87, 5.4, 32.94], [0.98, 2.73, 32.93], [2.9, 8.7, 32.93], [1.01, 6.06, 32.93], [2.8, 3.39, 32.92], [1.0, 0.78, 32.97], [5.7, 5.38, 31.38], [3.82, 2.72, 31.37], [0.02, 0.07, 31.43], [3.84, 8.06, 31.38], [0.03, 3.38, 31.38], [3.84, 0.73, 31.39], [5.67, 8.72, 31.36], [3.86, 6.11, 31.41], [2.82, 0.05, 29.85], [1.01, 8.0, 29.82], [2.88, 5.37, 29.87], [0.98, 2.75, 29.84], [2.88, 8.71, 29.85], [1.02, 6.02, 29.82], [2.81, 3.38, 29.8], [1.04, 0.83, 29.97]], "largest_force_eV_per_A": 0.023}, "run_times": ["structure search with the learned potential PET-MAD and D3 (208 atoms): 573 s on 16 vCPUs (AMD EPYC).", "r²SCAN+rVV10 potentials and edges of a bulk crystal in our DFT code, 2 runs (8 atoms): 8 to 13 s each on 16 vCPUs (AMD EPYC, Intel Xeon).", "HSE06 band edges of a bulk crystal in our DFT code, 2 runs (8 atoms): 9 to 14 s each on 16 vCPUs (Intel Xeon).", "r²SCAN+rVV10 relaxation of a slab in our DFT code, 3 runs (96 to 208 atoms): 66 to 580 s each on 16 vCPUs (AMD EPYC).", "r²SCAN+rVV10 single point of a slab in our DFT code, 3 runs (96 to 208 atoms): 46 to 191 s each on 16 vCPUs (AMD EPYC, Intel Xeon)."]}